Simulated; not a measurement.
{"reaction": "RuH(O)F3 + BH3 → RuH2(O)F2 + BH2F", "what": "Exchange of ligands in the gas: F on Ru changes places with H on the B of BH3.", "about": "One reaction of two uncharged molecules in the gas. The first is a precursor for atomic layer or chemical vapour deposition, a fragment of one or the product of its earlier exchanges, and the other a co-reactant, etchant, by-product or radical that it may meet. Such reactions run where doses overlap, and are only analogues of those on a surface. The reaction was listed by rule, so the same pair may react faster in another way, and its molecules may never have been made. Each is taken as a monomer, though some, such as BH3 and many of Al's, dimerise. Formulas show which atoms are joined, and no multiple bonds.", "method": {"program": "PySCF 2.15.1, in Gaussian basis sets with density fitting. Elements beyond Kr have scalar-relativistic core potentials, and lighter ones no relativity.", "search": "The learned potential OrbMol-v2 searched each molecule's shapes, conformers and spins. It sought the path from random guesses with the bonds half made, and by drawing the free molecules together, and followed each saddle down on both sides. Isomers of one complex are taken to interconvert freely.", "structures": "The lowest few forms of each molecule and the lowest path's saddles were relaxed in ωB97X-D3(BJ), in def2-TZVP with def2-SVP on C and H. So were that path's intermediates, and the reactants' complex and the deepest one where the potential binds them by over 34 kJ/mol, in one whole spin. That functional also gave the harmonic vibrations (by finite differences), the dipoles, the Mayer bond orders and the Hirshfeld charges, whose free atoms are spherical, spin-restricted Hartree–Fock ones.", "energies": "Single points on those structures in def2-TZVPD, with no counterpoise correction. ωB97M-V is the main method, and each molecule has the spin that is lowest in it. Open shells are unrestricted, and so is a singlet saddle, pair's complex or molecule with a partly filled d shell, where ωB97X-D3(BJ) finds that lower. Those states were tested for stability only in that functional, from which the others start. The d⁰ molecules of Cr, Ru and Os were tested too, unless a doubt says otherwise, but are taken as open shells only where all four functionals prefer that by 8 kJ/mol or more, since exact exchange favours it. Other singlet molecules are restricted and untested. r²SCAN has no exact exchange, and usually puts barriers too low. Spin–orbit coupling is left out, but for the levels of free O, OH and halogen atoms, which are from separate first-order PBE0 runs in our DFT code.", "CCSD(T)": "On restricted Hartree–Fock orbitals with a frozen core, in def2-TZVPP, plus MP2's change on going to def2-QZVPP. It isn't extrapolated to a complete basis. Transition metals' outer s and p shells, and the d shells of Ga to Br and In to I, are correlated in these valence bases with no counterpoise correction, which overbinds their saddles and complexes (by up to 26 kJ/mol, or 39%, in a few tests in MP2).", "thermal_terms": "Ideal gases at 1 bar, of rigid rotors with unscaled harmonic vibrations, each in one conformer. The entropy of modes under about 100 cm⁻¹ is damped by Grimme's formula. All the methods share these terms.", "rates": "Transition-state theory from the free reactants over each saddle, with Eckart's tunnelling. That is in series with their meeting, as hard spheres 5 Å across, and with the products' parting, by detailed balance with such a meeting (or for a single product, with its falling apart at kT/h). They're forward rates, in the limit of high pressure, with any complex in a steady state. An error of 10 kJ/mol changes one eightfold at 300 °C. The shared entropies' error can be tenfold too, and isn't in the spread."}, "known_errors": ["Against measurements on small molecules, ωB97M-V missed three of our five marks. Its reaction enthalpies are off by 7 kJ/mol on average (8%) in 27 cases with no transition metal, which passed, and by 20 (24%) in 14 with one, which missed. Its 16 rates of abstraction are off threefold on average, which passed. Its 12 other rates are off twentyfold, and their changes between like cases by 106%, which missed. The worst are its only two of transition metals: Ti(NMe2)4 with NH3 is ten million times too slow, for no known reason, and Fe(CO)4 with H2, which changes spin, 20,000 times too fast. Its 20 activation energies are off by 7 kJ/mol (42%), which missed. In that order CCSD(T), which lacks that Ti case, is off by 6%, 16%, elevenfold, eightfold and 21%. Four more cases have no calculated rate. Nearly all the rates are of silanes and germanes, and none is of Mo, W, Ru, Rh or Ir, nor of an exchange between centres, a silylation, an addition to an oxo or a transfer of O.", "In 47 random cases with a rate, most of them small, a separate search from other random starts gave one over ten times higher in 1 (2%), by 300,000 times, and over ten times lower in 2.", "DFT refines only the potential's lowest saddle for a stage, unless that fails. "], "molecules": {"RuH(O)F3": {"spin": "singlet", "reacting_bonds": ["Ru–F 1.85 Å, order 0.79"], "charges_e": ["Ru +0.88"], "dipole_D": 2.66, "symmetry_number": 1}, "BH3": {"spin": "singlet", "reacting_bonds": ["B–H 1.20 Å, order 0.98"], "charges_e": ["B +0.18"], "dipole_D": 0.0, "symmetry_number": 6}, "RuH2(O)F2": {"search": "This form is from a further search, which made its ligands change places. It's 14 kJ/mol under the first search's in ωB97M-V, from which the path was sought.", "spin": "singlet", "reacting_bonds": ["Ru–H 1.57 Å, order 0.88"], "charges_e": ["Ru +0.75"], "dipole_D": 3.32, "symmetry_number": 1}, "BH2F": {"spin": "singlet", "reacting_bonds": ["B–F 1.32 Å, order 1.21"], "charges_e": ["B +0.26"], "dipole_D": 0.79, "symmetry_number": 2}}, "reaction_enthalpy_at_298_K_kJ_mol": {"ωB97M-V": -193.8, "PW6B95-D3(BJ)": -189.1, "PBE0-D3(BJ)": -187.2, "r²SCAN-D4": -165.5, "CCSD(T)": -190.0, "range": "28.3 kJ/mol, 15% of their mean size", "signs": "agree"}, "of_which_zero_point_kJ_mol": 3.2, "reaction_entropy_at_298_K_J_mol_K": 17.4, "ωB97M-V_reaction_free_energy_at_1_bar_kJ_mol": {"100 °C": -200.3, "200 °C": -202.0, "300 °C": -203.6, "400 °C": -205.1}, "paths": [{"whole_spin": "singlet", "tries": 192, "path": "The lowest found. A lower one may exist.", "stages": [{"saddle_between": "the reactants' complex and the products' complex, by descents in DFT", "imaginary_mode_cm-1": "37i", "enthalpy_over_the_free_reactants_at_298_K_kJ_mol": {"ωB97M-V": -13.0, "PW6B95-D3(BJ)": -13.6, "PBE0-D3(BJ)": -12.6, "r²SCAN-D4": -15.8, "CCSD(T)": -13.3, "range": "3.2 kJ/mol, 23% of their mean size", "signs": "agree"}, "of_which_zero_point_kJ_mol": 7.5, "entropy_at_298_K_J_mol_K": -130.0, "parting": ["Ru–F 1.86 Å, order 0.67", "B–H 1.20 Å, order 0.97"], "forming": ["Ru–H 3.68 Å, order 0.00", "B–F 2.18 Å, order 0.10"], "charge_on_the_first_reactants_atoms_e": 0.17, "structure_Å": "Ru 0.00 0.00 0.00; F 1.75 0.62 -0.18; F -0.38 1.55 -0.92; F 0.64 -0.50 1.66; H -1.20 0.50 0.87; O -0.54 -1.27 -0.79; B 2.54 2.60 -0.65; H 3.64 2.24 -0.33; H 2.23 2.59 -1.81; H 1.85 3.17 0.14"}], "lowest_complexes_found": [{"what": "the products' complex", "enthalpy_over_the_free_reactants_at_298_K_kJ_mol": {"ωB97M-V": -215.0, "PW6B95-D3(BJ)": -212.9, "PBE0-D3(BJ)": -203.8, "r²SCAN-D4": -192.4, "range": "22.6 kJ/mol, 11% of their mean size", "signs": "agree"}, "entropy_at_298_K_J_mol_K": -143.3, "parting": ["Ru–F 2.23 Å, order 0.29", "B–H 2.82 Å, order 0.00"], "forming": ["Ru–H 1.56 Å, order 0.90", "B–F 1.48 Å, order 0.70"], "other_bonds_between_the_two": ["F–B 1.55 Å, order 0.61"], "charge_on_the_first_reactants_atoms_e": 0.05}]}], "rates": {"°C": [100, 200, 300, 400], "log10_rate_constant_cm3_per_molecule_and_s": {"ωB97M-V": [-11.4, -11.7, -11.8, -11.9], "PW6B95-D3(BJ)": [-11.4, -11.6, -11.8, -11.8], "PBE0-D3(BJ)": [-11.5, -11.7, -11.8, -11.9], "r²SCAN-D4": [-11.1, -11.4, -11.6, -11.7], "CCSD(T)": [-11.4, -11.6, -11.8, -11.9], "range": [0.4, 0.3, 0.2, 0.2]}, "ωB97M-V_log10_chance_per_collision": [-2.2, -2.5, -2.7, -2.8], "ωB97M-V_limited_at_300_°C_by": "a saddle", "ωB97M-V_tunnelling_factor_at_the_highest_saddle": [1.0, 1.0, 1.0, 1.0]}, "doubts": ["Some of these results are doubtful; see the notes after them."], "notes_on_the_results": {"doubts": ["In ωB97X-D3(BJ) RuH(O)F3 has a triplet form at least 104 kJ/mol lower, in which a new H–O bond has formed, so it may not last.", "In ωB97X-D3(BJ) RuH2(O)F2 has a singlet form at least 126 kJ/mol lower, in which a new H–O bond has formed, so it may not last.", "Its highest saddle lies below the free reactants in electronic energy, where transition-state theory overstates the rate. No barrier was sought on the way into the complex before it."]}, "run_times": ["search over shapes, conformers and spins, with the learned potential OrbMol-v2, 4 runs (4 to 6 atoms): 12 to 29 s each on 4 vCPUs (AMD EPYC).", "ωB97X-D3(BJ) relaxations and vibrations, and single points in four functionals, in PySCF, 4 runs (6 atoms): 789 to 2,279 s each on 16 vCPUs (AMD EPYC).", "ωB97X-D3(BJ) relaxations and vibrations, and single points in four functionals, in PySCF, 2 runs (4 atoms): 14 to 30 s each on 4 vCPUs (AMD EPYC).", "search for a reaction's path, with the learned potential OrbMol-v2, 2 runs (10 atoms): 224 to 377 s each on 16 vCPUs (AMD EPYC).", "ωB97X-D3(BJ) saddle search and vibrations, and single points in four functionals, in PySCF (10 atoms): 2,511 s on 8 vCPUs (AMD EPYC).", "ωB97X-D3(BJ) relaxation of a complex, its vibrations, and single points in four functionals, in PySCF (10 atoms): 476 s on 8 vCPUs (Intel Xeon).", "CCSD(T) in a triple-zeta basis, and MP2 in that and a quadruple-zeta one, in PySCF (10 atoms): 734 s on 16 vCPUs (AMD EPYC).", "CCSD(T) in a triple-zeta basis, and MP2 in that and a quadruple-zeta one, in PySCF, 2 runs (6 atoms): 260 to 306 s each on 8 vCPUs (AMD EPYC).", "CCSD(T) in a triple-zeta basis, and MP2 in that and a quadruple-zeta one, in PySCF, 2 runs (4 atoms): 5 to 11 s each on 4 vCPUs (AMD EPYC).", "search for forms with the ligands in other places, with the learned potential OrbMol-v2, 2 runs (6 atoms): 17 to 40 s each on 4 vCPUs (AMD EPYC, Intel Xeon)."]}